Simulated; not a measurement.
{"series": "Ordered monolayers: R–SO₃H → RSO₃* + ½ H₂; bare Ru(0001); 3.97 molecules per nm²", "what_changes": "the tail", "about": "These values are gathered from the members' own records, and the series may have further members that aren't given here. A pair of members is compared in the methods that have both. The methods disagree on it if two put it in opposite orders, each by more than any stated margin, and it's otherwise too close to tell if one is within that margin. Signs are counted likewise. A percentage is null where the mean size is within the margin. Agreement between methods doesn't show that they're right.", "quantities": [{"quantity": "the energy of the equation, per molecule, in eV", "methods_and_checks": ["Plane-wave PAW DFT in VASP 6.6.1, at 0 K with no vibrations. rev-vdW-DF2 relaxed the structures, and r²SCAN+rVV10, optB88-vdW and BEEF-vdW are single points on those. These calculations missed our marks against measured monolayers, as their changes of work function are off by 69 to 87%, mostly too negative, and their energies are unchecked. A second, harder search of 55 random layers found a packing over 0.1 eV lower for 3 of them, by up to 0.3 eV (16%). It moved their changes of work function, which depend strongly on the packing, by about 0.14 eV (12%) on average, and by up to 1.6 eV."], "members": [{"member": "R = butyl", "rev-vdW-DF2": -2.03, "r²SCAN+rVV10": -2.37, "optB88-vdW": -2.23, "BEEF-vdW": -1.58}, {"member": "R = phenyl", "note": "This layer is overcrowded: in rev-vdW-DF2 that of 3.17 per nm², at -2.69 eV a molecule, is lower even per area.", "rev-vdW-DF2": -2.11, "r²SCAN+rVV10": -2.45, "optB88-vdW": -2.31, "BEEF-vdW": -1.69}, {"member": "R = octyl", "rev-vdW-DF2": -2.35, "r²SCAN+rVV10": -2.68, "optB88-vdW": -2.69, "BEEF-vdW": -1.85}, {"member": "R = dodecyl", "rev-vdW-DF2": -2.69, "r²SCAN+rVV10": -3.03, "optB88-vdW": -3.17, "BEEF-vdW": -2.12}, {"member": "R = octadecyl", "rev-vdW-DF2": -3.25, "r²SCAN+rVV10": -3.59, "optB88-vdW": -3.94, "BEEF-vdW": -2.52}], "agreement": {"margin": 0.1, "all methods": {"on_each_member's_sign": {"agree": 5, "disagree": 0}, "on_each_pair's_order": {"agree": 9, "disagree": 0, "too_close_to_tell": 1}}, "r²SCAN+rVV10 against rev-vdW-DF2": {"on_each_member's_sign": {"agree": 5, "disagree": 0}, "on_each_pair's_order": {"agree": 9, "disagree": 0, "too_close_to_tell": 1}, "mean_difference": -0.338, "mean_absolute_difference_as_percent_of_the_mean_size": 13.6, "mean_absolute_difference_in_changes_between_members_as_percent_of_their_mean_size": 0.7}, "optB88-vdW against rev-vdW-DF2": {"on_each_member's_sign": {"agree": 5, "disagree": 0}, "on_each_pair's_order": {"agree": 9, "disagree": 0, "too_close_to_tell": 1}, "mean_difference": -0.382, "mean_absolute_difference_as_percent_of_the_mean_size": 15.4, "mean_absolute_difference_in_changes_between_members_as_percent_of_their_mean_size": 41.7}, "BEEF-vdW against rev-vdW-DF2": {"on_each_member's_sign": {"agree": 5, "disagree": 0}, "on_each_pair's_order": {"agree": 9, "disagree": 0, "too_close_to_tell": 1}, "mean_difference": 0.534, "mean_absolute_difference_as_percent_of_the_mean_size": 21.5, "mean_absolute_difference_in_changes_between_members_as_percent_of_their_mean_size": 24.5}}}, {"quantity": "the change of work function, in eV", "methods_and_checks": ["Plane-wave PAW DFT in VASP 6.6.1, at 0 K with no vibrations. rev-vdW-DF2 relaxed the structures, and r²SCAN+rVV10, optB88-vdW and BEEF-vdW are single points on those. These calculations missed our marks against measured monolayers, as their changes of work function are off by 69 to 87%, mostly too negative, and their energies are unchecked. A second, harder search of 55 random layers found a packing over 0.1 eV lower for 3 of them, by up to 0.3 eV (16%). It moved their changes of work function, which depend strongly on the packing, by about 0.14 eV (12%) on average, and by up to 1.6 eV."], "members": [{"member": "R = butyl", "rev-vdW-DF2": -2.93, "r²SCAN+rVV10": -2.93, "optB88-vdW": -2.87, "BEEF-vdW": -2.69}, {"member": "R = phenyl", "note": "This layer is overcrowded: in rev-vdW-DF2 that of 3.17 per nm², at -2.69 eV a molecule, is lower even per area.", "rev-vdW-DF2": -2.9, "r²SCAN+rVV10": -2.92, "optB88-vdW": -2.85, "BEEF-vdW": -2.68}, {"member": "R = octyl", "rev-vdW-DF2": -2.91, "r²SCAN+rVV10": -2.91, "optB88-vdW": -2.85, "BEEF-vdW": -2.67}, {"member": "R = dodecyl", "rev-vdW-DF2": -2.87, "r²SCAN+rVV10": -2.87, "optB88-vdW": -2.83, "BEEF-vdW": -2.66}, {"member": "R = octadecyl", "rev-vdW-DF2": -2.9, "r²SCAN+rVV10": -2.9, "optB88-vdW": -2.85, "BEEF-vdW": -2.68}], "agreement": {"margin": 0.3, "all methods": {"on_each_member's_sign": {"agree": 5, "disagree": 0}, "on_each_pair's_order": {"agree": 0, "disagree": 0, "too_close_to_tell": 10}}, "r²SCAN+rVV10 against rev-vdW-DF2": {"on_each_member's_sign": {"agree": 5, "disagree": 0}, "on_each_pair's_order": {"agree": 0, "disagree": 0, "too_close_to_tell": 10}, "mean_difference": -0.004, "mean_absolute_difference_as_percent_of_the_mean_size": 0.1, "mean_absolute_difference_in_changes_between_members_as_percent_of_their_mean_size": null}, "optB88-vdW against rev-vdW-DF2": {"on_each_member's_sign": {"agree": 5, "disagree": 0}, "on_each_pair's_order": {"agree": 0, "disagree": 0, "too_close_to_tell": 10}, "mean_difference": 0.052, "mean_absolute_difference_as_percent_of_the_mean_size": 1.8, "mean_absolute_difference_in_changes_between_members_as_percent_of_their_mean_size": null}, "BEEF-vdW against rev-vdW-DF2": {"on_each_member's_sign": {"agree": 5, "disagree": 0}, "on_each_pair's_order": {"agree": 0, "disagree": 0, "too_close_to_tell": 10}, "mean_difference": 0.226, "mean_absolute_difference_as_percent_of_the_mean_size": 7.8, "mean_absolute_difference_in_changes_between_members_as_percent_of_their_mean_size": null}}}]}